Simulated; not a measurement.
{"title": "Ordered monolayers of R–COOH (R = pentafluorophenyl) on bare Cu₂O(111)", "method": "Plane-wave PAW DFT in VASP 6.6.1, at 0 K with no vibrations. rev-vdW-DF2 relaxed the structures, and r²SCAN+rVV10, optB88-vdW and BEEF-vdW are single points on those. The three vdW-DFs use VASP's recommended PAW datasets at 500 eV, and r²SCAN+rVV10 harder ones at 600 eV. The single points have real-space projectors, a dipole correction and on a metal a finer mesh of k-points than the relaxations. Smearing is Gaussian, of 0.15 eV on a metal and otherwise 0.03, and energies are extrapolated to none. At each density, rigid molecules with extended chains were packed from random starts, the learned potential PET-MAD-S with D3 relaxed and varied the best of those, and DFT relaxed the lowest few. The free molecule is the lowest of up to four conformers, with its chain extended. A second search on the potential began from the lowest arrangements of the heads and their protons that it had found with ethyl tails.", "known_errors": "This kind of calculation missed our marks against measured monolayers, each of which was compared at its measured density, or else at the one with the lowest energy per molecule. For 33 layers the change of work function was off by 0.5 to 0.6 eV (69 to 87%, by the functional), mostly too negative, which is about as poor as guessing one value. Only 8 of those were measured from a clean face, and there rev-vdW-DF2 was off by 0.4 eV (56%). The tilts of 22 were off by 23° (109%), mostly too large. The thicknesses of 13 were off by 18%, and the densities of 18 by 19%, both mostly too small. The energies are unchecked. A second, harder search of 55 random layers found a packing over 0.1 eV lower for 3 of them, by up to 0.3 eV (16%). It moved their changes of work function, which depend strongly on the packing, by about 0.14 eV (12%) on average, and by up to 1.6 eV. Finer k-points moved 16 layers' energies by at most 0.02 eV (0.3% on average). The layer is a perfect crystal with at most three molecules in its cell, on a flat face. So small a cell can space the heads unevenly, which overstates a layer's crowding. A real layer has disordered chains, domains and pinholes, and may rebuild the face, as thiolates do on Cu, Ag and Au by binding adatoms. The search started from the stated form of the head, with acidic protons free to move, so another form may be lower. No barrier to forming the layer, or to its falling apart, was calculated. The energies leave out the entropy that a gas loses on binding, and any solvent, so they don't by themselves say which density forms. ", "face": {"name": "bare Cu₂O(111)", "made": "The slab was cut from the bulk crystal, with 4 trilayers, of which the lowest 2 are held. Its back is bare and relaxed. It keeps the lattice constants of r²SCAN+rVV10, and was relaxed again in each layer's own cell.", "reference": "In some cells the clean face takes another form, which in rev-vdW-DF2 lowers its energy by 0.13 eV per nm², and changes its work function by -0.13 eV. The energies and changes of work function all count from that form, whose gain per area and vacuum level are from runs in one such cell.", "caveat": "This is the stoichiometric face, whose singly bonded Cu have sunk sideways, 1.6 Å from their sites, and move easily. A face without them may be more stable, and wasn't tried."}, "molecule": {"formula": "C₇HF₅O₂", "smiles": "OC(=O)c1c(F)c(F)c(F)c(F)c1F", "R": "pentafluorophenyl"}, "equation": "R–COOH → RCOO* + H*", "notation": "* marks what is on the face, and a negative energy is downhill from the clean face and the gas. The H* is on one of the face's anions. A tilt is from the face's normal, and the thickness runs from the clean face's highest atom to each molecule's highest, both other than H, and is averaged over the cell's molecules. The change of work function is that of the vacuum level over the face, against that under the slab. It leaves out band bending.", "layers": [{"molecules_per_nm²": 3.23, "area_per_molecule_Å²": 31.0, "molecules_in_the_cell": 2, "k_points": "2×3", "energy_of_the_equation_per_molecule_eV": {"rev-vdW-DF2": -1.97, "r²SCAN+rVV10": -2.15, "optB88-vdW": -2.24, "BEEF-vdW": -1.8}, "energy_per_area_in_rev-vdW-DF2_eV_per_nm²": -6.4, "change_of_work_function_eV": {"rev-vdW-DF2": 0.78, "r²SCAN+rVV10": 0.78, "optB88-vdW": 0.8, "BEEF-vdW": 0.92}, "tilt_of_each_tail_degrees": [38, 39], "thickness_Å": 6.6, "each_molecule's_bonds_to_the_face_Å": ["O–Cu 1.85", "O–Cu 1.85"], "packings_relaxed_with_the_potential": 401, "DFT's_other_packings_above_it_eV_per_molecule": [0.01, 0.02, 0.05], "notes_on_the_results": {"doubts": ["One of the face's Cu has moved by 1.4 Å under the layer, and the values include that change of the face."]}}, {"molecules_per_nm²": 2.15, "area_per_molecule_Å²": 46.5, "molecules_in_the_cell": 2, "k_points": "1×3", "energy_of_the_equation_per_molecule_eV": {"rev-vdW-DF2": -1.85, "r²SCAN+rVV10": -2.05, "optB88-vdW": -2.06, "BEEF-vdW": -1.63}, "energy_per_area_in_rev-vdW-DF2_eV_per_nm²": -4.0, "change_of_work_function_eV": {"rev-vdW-DF2": 0.15, "r²SCAN+rVV10": 0.11, "optB88-vdW": 0.16, "BEEF-vdW": 0.25}, "tilt_of_each_tail_degrees": [32, 29], "thickness_Å": 7.1, "each_molecule's_bonds_to_the_face_Å": ["O–Cu 1.85", "O–Cu 1.86"], "packings_relaxed_with_the_potential": 416, "DFT's_other_packings_above_it_eV_per_molecule": [0.01, 0.14], "notes_on_the_results": {"doubts": ["Protons moved as it relaxed. In each cell the molecules have given 1 to the face, where by the equation they give 2. The values are of the relaxed structure.", "One of the face's Cu has moved by 1.4 Å under the layer, and the values include that change of the face."]}}], "between_the_densities": {"molecules_per_nm²_with_the_lowest_energy_per_molecule": {"rev-vdW-DF2": 3.23, "r²SCAN+rVV10": 3.23, "optB88-vdW": 3.23, "BEEF-vdW": 3.23}, "one_density_is_within_0.05_eV_of_the_lowest_in_every_method": true, "energy_of_each_added_molecule_eV": {"from 2.15 to 3.23 per nm²": {"rev-vdW-DF2": -2.2, "r²SCAN+rVV10": -2.4, "optB88-vdW": -2.6, "BEEF-vdW": -2.1}}, "note": "An added molecule's energy is a small difference between two layers, which magnifies their errors several times."}, "structure_of_one_layer": {"molecules_per_nm²": 3.23, "cell_Å": [[0.0, 10.362, 0.0], [-5.982, 0.0, 0.0], [0.0, 0.0, 36.0]], "atoms_Å": ["O -5.47 6.92 1.00 held", "Cu -2.01 4.68 2.22 held", "Cu -0.87 7.84 1.72 held", "Cu -4.03 7.78 1.63 held", "Cu -5.60 5.26 1.69 held", "O -2.49 8.65 2.11 held", "O -3.14 5.58 3.47 held", "Cu -2.94 8.86 3.91 held", "Cu -4.65 6.40 4.16 held", "Cu -1.66 6.41 4.21 held", "Cu -0.22 9.05 4.25 held", "O -0.15 7.29 4.84 held", "O -3.22 9.01 5.78", "Cu -0.10 7.30 6.67", "Cu -4.69 9.89 6.54", "Cu -1.73 9.86 6.53", "Cu -3.19 7.30 6.55", "O -3.22 5.56 7.23", "O -0.06 7.31 8.52", "Cu -3.11 5.48 9.09", "Cu -1.62 8.17 8.97", "Cu -4.55 8.20 9.14", "Cu -0.20 5.50 8.88", "O -3.04 9.06 9.79", "O -2.48 1.74 1.00 held", "Cu -5.00 9.86 2.22 held", "Cu -3.86 2.66 1.72 held", "Cu -1.04 2.60 1.63 held", "Cu -2.60 0.08 1.69 held", "O -5.48 3.47 2.11 held", "O -0.15 0.39 3.47 held", "Cu -5.93 3.68 3.91 held", "Cu -1.66 1.22 4.16 held", "Cu -4.65 1.23 4.21 held", "Cu -3.21 3.87 4.25 held", "O -3.14 2.11 4.84 held", "O -0.24 3.83 5.78", "Cu -3.28 2.12 6.67", "Cu -1.72 4.69 6.53", "Cu -4.74 4.69 6.55", "Cu -0.25 2.12 6.55", "O -0.23 0.38 7.24", "O -3.42 2.13 8.51", "Cu -0.36 10.67 9.09", "Cu -4.92 3.01 9.12", "Cu -1.86 2.99 8.97", "Cu -3.27 10.68 8.88", "O -0.44 3.87 9.79", "O -2.24 10.04 11.90", "C -1.16 10.70 11.89", "O -0.32 10.83 10.93", "C -0.79 11.47 13.12", "C 0.41 11.23 13.79", "F 1.21 10.22 13.40", "C 0.79 12.00 14.89", "F 1.96 11.75 15.52", "C -0.03 13.04 15.32", "F 0.35 13.80 16.36", "C -1.24 13.28 14.68", "F -2.04 14.29 15.10", "C -1.61 12.50 13.59", "F -2.77 12.78 12.95", "O -3.17 5.63 10.93", "C -2.33 5.51 11.89", "O -1.25 4.86 11.90", "C -2.72 6.27 13.12", "C -1.91 7.31 13.59", "F -0.75 7.60 12.97", "C -2.30 8.10 14.68", "F -1.51 9.11 15.10", "C -3.51 7.84 15.31", "F -3.90 8.60 16.35", "C -4.32 6.80 14.87", "F -5.49 6.54 15.50", "C -3.92 6.03 13.78", "F -4.72 5.01 13.38", "H -2.73 9.42 10.77", "H -0.75 4.23 10.77"]}, "run_times": ["rev-vdW-DF2 relaxation of a molecule in VASP, with the learned potential PET-MAD-S choosing the steps, 2 runs (15 atoms): 304 to 451 s each on 32 vCPUs (AMD EPYC).", "single points of a molecule in VASP, in rev-vdW-DF2, optB88-vdW, BEEF-vdW (15 atoms): 378 s on 32 vCPUs (AMD EPYC).", "single points of a molecule in VASP, in r²SCAN+rVV10 (15 atoms): 400 s on 32 vCPUs (AMD EPYC).", "search over packings with the learned potential PET-MAD-S and D3, 14 runs (70 to 102 atoms): 535 to 1,425 s each on 32 vCPUs (AMD EPYC, Intel Xeon).", "rev-vdW-DF2 relaxation in VASP, with the learned potential PET-MAD-S choosing the steps, 10 runs (72 to 102 atoms): 1,256 to 8,878 s each on 32 vCPUs (AMD EPYC, Intel Xeon).", "rev-vdW-DF2 relaxation in VASP, with the learned potential PET-MAD-S choosing the steps, 2 runs (48 atoms): 3,107 to 4,913 s each on 16 vCPUs (AMD EPYC, Intel Xeon).", "single points in VASP, in rev-vdW-DF2, optB88-vdW, BEEF-vdW, 3 runs (72 to 102 atoms): 1,045 to 2,903 s each on 32 vCPUs (AMD EPYC, Intel Xeon).", "single points in VASP, in r²SCAN+rVV10, 4 runs (48 to 102 atoms): 390 to 1,873 s each on 32 vCPUs (AMD EPYC, Intel Xeon).", "single points in VASP, in rev-vdW-DF2, with spin, 2 runs (78 to 102 atoms): 938 to 1,177 s each on 32 vCPUs (AMD EPYC).", "single points in VASP, in rev-vdW-DF2, optB88-vdW, BEEF-vdW (48 atoms): 975 s on 16 vCPUs (Intel Xeon)."]}